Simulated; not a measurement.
{"property": "segregation of a dopant, solute or vacancy to a planar fault", "host": "ZnO", "host_structure": "wurtzite", "fault": "I2 stacking fault on (0 0 0 1)", "guest": "Br on a site of O, at a charge of +1", "series": ["Guests on sites of O at the I2 stacking fault on (0 0 0 1) in wurtzite ZnO"], "definition": "A segregation energy is that of the cell with the guest at a site, less that with it at the reference, 12.7 Å from the fault's middle. A negative one means that the fault binds the guest. The cell has a uniform background of opposite charge, and no free carriers. The record is for this charge alone, which needn't be the stable one. The fault is polar: in r²SCAN an electron's potential energy steps by −0.168 eV across it, as the height rises towards the cation face. So a positive guest lies 0.168 eV higher anywhere above the fault, until free carriers screen the step. Its energies are shifted to count from the crystal on the other side, with the repeated cell's own field taken out. Every method takes r²SCAN's step, so they agree more than they otherwise would.", "method": "r²SCAN, with plane waves and PAW, in a fixed periodic cell of 240 sites, in which the faults lie 26 Å apart and the guest 11.2 Å from its images. The learned potential PET-MAD, which knows no charge, relaxed 24 starts, with the guest or its neighbours pushed off each site. r²SCAN relaxed every atom, from each ideal site, shaken and without symmetry. The plane waves faded out smoothly about a cutoff of 540 eV, with Gaussian smearing of 0.01 eV, and energies are taken to zero width. The k-mesh was 2×2×1, shifted off Γ. The DFT code's search for lower electronic states ran on each final structure, and included magnetic ones. HSE06 and PBEsol repeated the main sites as single points on r²SCAN's structures, at 510 and 510 eV. The structures were scaled by 0.999 for PBEsol, which brings the pure host to that functional's own volume. There is no spin–orbit coupling, and no vibration or temperature. Neighbours are listed out to 2.40 Å, or to 1.22 times the nearest one's distance if that is more.", "known_errors": "No segregation energy has been checked against a measurement. Wider or longer cells moved ten guests' energies by 0.003 eV (3%) on average, and at most by 0.019. A search with about three times the starts, and harder shakes, changed one of 32 cases drawn at random by over 0.01 eV: an interstitial H, by 0.08. None of those guests had a lone pair.", "segregation_energy_on_the_site_nearest_the_fault's_middle_eV": {"r2SCAN": -0.028, "HSE06": -0.051, "PBEsol": -0.007}, "agreement": "A method is within 0.01 of zero, so the sign is unsure. They span 0.044, or 153% of their mean size.", "lowest_site_near_the_fault": {"height_ang": -2.93, "segregation_energy_eV": {"r2SCAN": -0.039, "HSE06": -0.051, "PBEsol": -0.025}}, "sites": [{"height_ang": -0.32, "segregation_energy_eV": {"r2SCAN": -0.028, "HSE06": -0.051, "PBEsol": -0.007}, "r2SCAN": {"without_the_guest": {"stacking": "cubic", "neighbours_ang": "3 Zn at 1.972, 1 Zn at 1.982", "bader_charge_e": -1.28}, "neighbours_ang": "3 Zn at 2.456, 1 Zn at 2.524", "move_off_the_site_ang": 0.07, "bader_charge_e": -0.55, "gap_on_a_mesh_that_misses_the_band_edges_eV": 1.65}}, {"height_ang": 2.3, "segregation_energy_eV": {"r2SCAN": 0.136, "HSE06": 0.134, "PBEsol": 0.135}, "r2SCAN": {"without_the_guest": {"stacking": "cubic", "neighbours_ang": "3 Zn at 1.972, 1 Zn at 1.982", "bader_charge_e": -1.29}, "neighbours_ang": "3 Zn at 2.461, 1 Zn at 2.484", "move_off_the_site_ang": 0.05, "bader_charge_e": -0.56, "gap_on_a_mesh_that_misses_the_band_edges_eV": 1.62}}, {"height_ang": -2.93, "segregation_energy_eV": {"r2SCAN": -0.039, "HSE06": -0.051, "PBEsol": -0.025}, "r2SCAN": {"without_the_guest": {"stacking": "hexagonal", "neighbours_ang": "3 Zn at 1.972, 1 Zn at 1.977", "bader_charge_e": -1.29}, "neighbours_ang": "3 Zn at 2.457, 1 Zn at 2.518", "move_off_the_site_ang": 0.06, "bader_charge_e": -0.55, "gap_on_a_mesh_that_misses_the_band_edges_eV": 1.67}}, {"height_ang": 4.91, "segregation_energy_eV": {"r2SCAN": 0.209}, "r2SCAN": {"without_the_guest": {"stacking": "hexagonal", "neighbours_ang": "3 Zn at 1.971, 1 Zn at 1.977", "bader_charge_e": -1.29}, "neighbours_ang": "3 Zn at 2.461, 1 Zn at 2.481", "move_off_the_site_ang": 0.04, "bader_charge_e": -0.56, "gap_on_a_mesh_that_misses_the_band_edges_eV": 1.61}}, {"height_ang": -10.75, "segregation_energy_eV": {"r2SCAN": 0.0}, "r2SCAN": {"without_the_guest": {"stacking": "hexagonal", "neighbours_ang": "3 Zn at 1.971, 1 Zn at 1.977", "bader_charge_e": -1.29}, "neighbours_ang": "3 Zn at 2.459, 1 Zn at 2.516", "move_off_the_site_ang": 0.09, "bader_charge_e": -0.56, "gap_on_a_mesh_that_misses_the_band_edges_eV": 1.77}}, {"height_ang": 12.73, "role": "the reference", "stands_at_eV": 0.168, "r2SCAN": {"without_the_guest": {"stacking": "hexagonal", "neighbours_ang": "3 Zn at 1.971, 1 Zn at 1.977", "bader_charge_e": -1.29}, "neighbours_ang": "3 Zn at 2.459, 1 Zn at 2.516", "move_off_the_site_ang": 0.09, "bader_charge_e": -0.56, "gap_on_a_mesh_that_misses_the_band_edges_eV": 1.72}}], "clean_fault_r2SCAN": {"energy_mJ_per_m2": 68.4, "expansion_along_the_normal_ang": 0.025, "volume_for_each_site_ang3": 11.82}, "perfect_crystal_r2SCAN": {"space_group": "P6_3mc (186)", "unstrained_cell_to_which_the_indices_refer": {"a_ang": 3.236, "b_ang": 3.236, "c_ang": 5.212, "alpha": 90.0, "beta": 90.0, "gamma": 120.0}, "bulk_modulus_at_fixed_shape_and_sites_GPa": 150, "unstrained_gap_eV": 1.26}, "structures_r2SCAN": {"about": "The atoms are those nearest the guest, in Å from it, with z along the fault's normal.", "cell_ang": [[9.707, -5.604, 0.0], [0.0, 11.208, 0.0], [-1.618, -0.934, 26.083]], "at_a_height_of_-0.32_ang": ["Br 0.000 0.000 0.000", "Zn 1.994 1.151 0.855", "Zn 0.000 -2.303 0.854", "Zn -1.994 1.152 0.854", "Zn 0.000 0.000 -2.524", "O -1.671 -0.965 -2.643", "O 1.671 -0.965 -2.643", "O 0.000 1.929 -2.643", "O 1.659 2.870 0.053", "O 3.315 0.002 0.053", "O -1.656 -2.872 0.052", "O 1.656 -2.872 0.053", "O -3.315 0.002 0.052", "O -1.659 2.870 0.053", "O 1.660 0.959 2.748", "O 0.000 -1.918 2.748", "O -1.661 0.959 2.748"], "at_the_reference": ["Br 0.000 0.000 0.000", "Zn -1.991 1.149 0.873", "Zn 0.000 -2.299 0.873", "Zn 1.991 1.149 0.874", "Zn 0.000 0.000 -2.516", "O 1.670 0.964 -2.635", "O 0.000 -1.928 -2.635", "O -1.670 0.964 -2.635", "O 1.661 2.864 0.065", "O 3.311 0.007 0.065", "O -1.650 -2.871 0.065", "O 1.650 -2.871 0.065", "O -3.311 0.007 0.065", "O -1.662 2.864 0.065", "Zn 0.000 0.000 3.313", "O -1.653 0.954 2.758", "O 0.000 -1.909 2.758", "O 1.653 0.954 2.759"]}, "run_times": ["r²SCAN relaxation of the perfect crystal, in the DFT code (4 atoms): 13 s on 8 vCPUs (AMD EPYC).", "r²SCAN relaxation of a fault, with single points of it and of the perfect crystal, in the DFT code, 2 runs (20 to 36 atoms): 61 to 100 s each on 16 vCPUs (AMD EPYC).", "a search of a guest's sites and forms on the learned potential PET-MAD (240 atoms): 323 s on 16 vCPUs (AMD EPYC).", "r²SCAN runs of the wide cell without a guest, in the DFT code, 2 runs (240 atoms): 25 to 207 s each on 16 vCPUs (AMD EPYC).", "r²SCAN relaxation and single point of a guest at one site, in the DFT code, 6 runs (240 atoms): 479 to 1,382 s each on 16 vCPUs (AMD EPYC, Intel Xeon).", "HSE06 single points on r²SCAN's structures, in the DFT code (240 atoms): 4,290 s on 32 vCPUs (AMD EPYC 9755).", "PBEsol search for the perfect crystal's volume, in the DFT code (4 atoms): 4 s on 8 vCPUs (AMD EPYC).", "PBEsol single points on r²SCAN's structures, in the DFT code, 4 runs (240 atoms): 303 to 667 s each on 16 vCPUs (AMD EPYC 9755, Intel Xeon 6975P-C, Intel Xeon Platinum 8259CL)."]}